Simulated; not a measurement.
{"series": "Adsorption of the compounds MMe3 on α-cristobalite SiO₂(101) with 4.9 F per nm²", "what_changes": "the central atom M", "about": "These values are gathered from the members' own records, and the series may have further members that aren't given here. A pair of members is compared in the methods that have both. The methods disagree on it if two put it in opposite orders, each by more than any stated margin, and it's otherwise too close to tell if one is within that margin. Signs are counted likewise. A percentage is null where the mean size is within the margin. Agreement between methods doesn't show that they're right.", "quantities": [{"quantity": "adsorption energy, in eV", "methods_and_checks": ["Plane-wave PAW DFT, with one adsorbate in a periodic slab's cell. A learned potential proposed the poses, r²SCAN+rVV10 relaxed the best, and the other functionals took its lowest structure, which they relaxed again on metals and left as it was elsewhere, so another form may be lower in them. Each value is for the lowest structure found in which the adsorbate stays whole, counted from the clean slab and the free adsorbate, and is negative for binding. A member that reacted in every start, or in effect in its lowest structure, is missing. Reactions weren't searched for and no barrier was calculated, so a member with no remark on a lower product may be only metastable too. Members can also differ in their cell, as each one's coverage shows, and unlike surfaces in their slab's thickness and in how fully they're ended."], "members": [{"member": "AlMe3", "note": "0.6 per nm²; Al partly bonded to the surface's F at 2.23 Å; counted from the monomer, though its vapour can be largely dimers; its class is unchecked against measurements", "r²SCAN+rVV10": -0.53, "rev-vdW-DF2": -0.41, "RPBE-D3": -0.38, "HSE06-D3": -0.53, "ωB97M-V": -0.53}, {"member": "GaMe3", "note": "0.6 per nm²; no bond to the surface; its class is unchecked against measurements", "r²SCAN+rVV10": -0.46, "rev-vdW-DF2": -0.35, "RPBE-D3": -0.36, "HSE06-D3": -0.47, "ωB97M-V": -0.46}, {"member": "InMe3", "note": "0.6 per nm²; no bond to the surface; its class is unchecked against measurements", "r²SCAN+rVV10": -0.49, "rev-vdW-DF2": -0.37, "RPBE-D3": -0.37, "HSE06-D3": -0.49, "ωB97M-V": -0.49}], "agreement": {"margin": 0.05, "all methods": {"on_each_member's_sign": {"agree": 3, "disagree": 0}, "on_each_pair's_order": {"agree": 0, "disagree": 0, "too_close_to_tell": 3}}, "rev-vdW-DF2 against r²SCAN+rVV10": {"on_each_member's_sign": {"agree": 3, "disagree": 0}, "on_each_pair's_order": {"agree": 1, "disagree": 0, "too_close_to_tell": 2}, "mean_difference": 0.117, "mean_absolute_difference_as_percent_of_the_mean_size": 23.6, "mean_absolute_difference_in_changes_between_members_as_percent_of_their_mean_size": null}, "RPBE-D3 against r²SCAN+rVV10": {"on_each_member's_sign": {"agree": 3, "disagree": 0}, "on_each_pair's_order": {"agree": 0, "disagree": 0, "too_close_to_tell": 3}, "mean_difference": 0.123, "mean_absolute_difference_as_percent_of_the_mean_size": 25.0, "mean_absolute_difference_in_changes_between_members_as_percent_of_their_mean_size": null}, "HSE06-D3 against r²SCAN+rVV10": {"on_each_member's_sign": {"agree": 3, "disagree": 0}, "on_each_pair's_order": {"agree": 1, "disagree": 0, "too_close_to_tell": 2}, "mean_difference": -0.00333, "mean_absolute_difference_as_percent_of_the_mean_size": 0.7, "mean_absolute_difference_in_changes_between_members_as_percent_of_their_mean_size": null}, "ωB97M-V against r²SCAN+rVV10": {"on_each_member's_sign": {"agree": 3, "disagree": 0}, "on_each_pair's_order": {"agree": 1, "disagree": 0, "too_close_to_tell": 2}, "mean_difference": 0.0, "mean_absolute_difference_as_percent_of_the_mean_size": 0.0, "mean_absolute_difference_in_changes_between_members_as_percent_of_their_mean_size": null}}}]}